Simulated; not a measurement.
{"material": "Pnma YCrO₃(110) on R-3m MgCN₂(01-12)", "family": "junctions of semiconductors and insulators", "design": {"substrate": "MgCN2", "film": "YCrO3", "fit": 1}, "method": "One abrupt interface between two stoichiometric slabs in vacuum, at 0 K, with the film strained to the substrate. Indices are on the axes of each space group's standard setting. Each crystal was relaxed beforehand in r²SCAN+rVV10 in VASP. The learned potential PET-MAD ranked its faces and endings, and with D3 chose the arrangement, and but for magnetic metals and some other magnets set the film's thinning and inner displacements and each slab's far face, which DFT holds as they are. r²SCAN+rVV10 in our DFT code (PAW, 480 eV, dipole correction) relaxed up to 6 Å on each side of the interface, and the same atoms of each slab alone, for up to three pairs of endings. The values are those of the pair with the highest work of separation less the cost of its two cuts, which is the potential's less what the bare slabs gain in DFT. Band edges are those of the unstrained bulk crystals in HSE06, plus any spin–orbit shift from r²SCAN in VASP, lined up by the atoms' potentials in each slab's middle, and followed to the interface along any field there.", "check_against_measurements": {"summary": "The valence offsets were compared with published measurements on 103 pairs, whatever face was measured, and the conduction offsets on 40, many of them derived from measured gaps. They were 0.91 and 0.93 eV off (root mean square). Half of the valence offsets were within 0.38 eV, but 19 missed by over 1 eV, and the worst by 3.9 eV. Sorted afterwards, those with a face that is said to be made neutral by a partly filled plane, or with a warning of a field, did no better than predicting no change, and those with a gap of over 6 eV were about 1.2 eV off. The work and the dipole are unchecked. About a fifth of the library was added after this comparison: most of its magnets, ordered alloys and semimetals, every crystal of over 24 atoms, and those with Pr, Nd or a noble gas.", "properties": {"valence offset": {"bar": "missed, with a mean error in a change of 0.92 eV, against a bar of 0.35 and 1.76 for predicting no change", "least_change_taken_as_resolved": "0.95 eV"}, "conduction offset": {"bar": "missed, with a mean error in a change of 0.70 eV, against a bar of 0.35 and 1.42 for predicting no change", "least_change_taken_as_resolved": "0.95 eV"}}}, "known_limit": "Our DFT code often warns that a k-mesh, which is shifted off Γ, lacks the crystal's symmetry. For 107 bulk crystals with that warning, the HSE06 gaps were within 0.1 eV of VASP's. Its effect on the slabs is untested.", "warnings": ["HSE06 can miss a magnet's gap by over 1 eV. It makes those of iron(III)'s and chromium(III)'s oxides too wide, and those of manganese(II)'s compounds too narrow.", "Nothing tests how far the two crystals would react in time, or whether this interface could be grown. Other faces, endings or oxygen contents can give very different values."], "caution": "Some of these results are doubtful; see the notes after them.", "substrate": {"formula": "MgCN2", "space_group": "R-3m", "lattice_lengths_A": [3.243, 3.243, 14.116], "face": "(01-12)", "cells_in_the_ending": 1, "outer_planes_before_relaxing": "N, MgC at 0.5 Å, N at 0.9 Å, N at 2.6 Å", "on_the_relaxed_bare_face": "each element's outermost atom lies at a depth of 0.0 Å for N, 0.3 Å for C and 0.5 Å for Mg", "hse06_gap_eV": 5.03, "r2scan_rvv10_gap_without_spin_orbit_coupling_eV": 4.21, "spin_orbit_coupling_included": false, "bare_ionisation_energy_eV": 6.16, "bare_electron_affinity_eV": 1.13}, "film": {"formula": "YCrO3", "space_group": "Pnma", "lattice_lengths_A": [5.527, 7.524, 5.227], "face": "(110)", "cells_in_the_ending": 1, "outer_planes_before_relaxing": "O₂, YO at 0.5 Å, Cr₂ at 1.3 Å, YO at 2.0 Å (the cut goes through a plane of YO₃, and leaves it partly filled, with O₂)", "on_the_relaxed_bare_face": "each element's outermost atom lies at a depth of 0.0 Å for O, 0.4 Å for Y and 1.2 Å for Cr", "space_group_note": "The group is that without the spins. The cell was relaxed in a magnetic order of lower symmetry.", "note": "The lattice lengths are the unstrained crystal's, and the bare levels the strained film's.", "hse06_gap_eV": 4.43, "r2scan_rvv10_gap_without_spin_orbit_coupling_eV": 2.53, "spin_orbit_coupling_included": false, "bare_ionisation_energy_eV": 6.67, "bare_electron_affinity_eV": 2.24}, "fit": "1 cell of YCrO₃(110) on 3 of MgCN₂(01-12), with [001] along [01-1-1], in 49.3 Å² and 174 atoms; the film is strained by +4.2% and −3.1% in the plane and +0.2% along its normal", "values": {"valence_offset_eV": -0.2, "conduction_offset_eV": -0.79, "work_of_separation_J_per_m2": 0.96, "shortest_distance_across_A": 2.01, "interface_dipole_eV": 0.31, "alignment": "staggered (type II), with the lower conduction edge in YCrO₃ and the higher valence edge in MgCN₂"}, "standard_errors": {}, "definitions": {"valence_offset_eV": "The film's valence edge less the substrate's.", "conduction_offset_eV": "The film's conduction edge less the substrate's.", "work_of_separation_J_per_m2": "The energy to part the interface into two relaxed slabs, with the film still strained.", "shortest_distance_across_A": "The shortest distance between an atom of the substrate and one of the film.", "interface_dipole_eV": "How far joining raises the film's levels against the substrate's, from where a common vacuum level puts them."}, "search": ["the learned potential PET-MAD, with D3's dispersion, relaxed 32 placings of 2 pairs of endings, and has a work of separation of 0.84 J/m² for this one", "MgCN₂ ends, before relaxing and in one cell of its face, in N, MgC at 0.5 Å, N at 0.9 Å, N at 2.6 Å", "YCrO₃ ends, before relaxing and in one cell of its face, in O₂, YO at 0.5 Å, Cr₂ at 1.3 Å, YO at 2.0 Å (the cut goes through a plane of YO₃, and leaves it partly filled, with O₂)", "the potential has no spin, and was given Ga in place of Cr"], "other_endings": ["in the same DFT with YCrO₃ ending in Y, O₂ at 0.4 Å, O at 0.8 Å, Cr₂ at 1.4 Å (the cut goes through a plane of YO₄, and leaves it partly filled, with O₂), which ranks 0.18 J/m² behind: valence offset +0.18 eV, conduction offset −0.42 eV, dipole −0.92 eV and work of separation 0.82 J/m², with a bare ionisation energy of 5.06 eV for YCrO₃ and O–Mg nearest across (its joined cell's furthest atom, of O, moved 0.73 Å)"], "bonding": "shortest distance across 2.01 Å (O–Mg, the film's atom first); contacts within 1.17 times their covalent radii and 0.7 Å of both atoms' shortest: O–Mg 6.1 per nm² at 2.01–2.12 Å, Cr–N 2.0 per nm² at 2.20 Å, Y–N 4.1 per nm² at 2.43–2.51 Å, Y–C 4.1 per nm² at 2.99–3.03 Å", "magnetism": ["bulk YCrO₃ is antiferromagnetic, with 2.8 µB on Cr, which came lowest from 4 collinear starts in VASP's r²SCAN before it was relaxed, by 7 meV for each magnetic atom; longer and non-collinear orders weren't tried, and the real crystal's may differ", "in our DFT code's spheres, which differ from VASP's, its magnetic atoms nearest the interface have 2.2 µB on Cr, against 2.2 µB on Cr at the bare face; inside the slab they have 2.3 µB on Cr", "YCrO₃'s cells are counted as magnetic ones, and its slab's moments needn't cancel", "YCrO₃'s edges leave out spin–orbit coupling", "with spins started as in the bulk, the joined cell has 6.0 µB, and its parts 6.0"], "moments_of_the_structures_atoms_bohr_magnetons": [0.0, -0.0, 0.0, -0.0, 0.0, 0.0, -0.0, -0.0, 0.0, 0.0, 0.0, -0.0, 0.0, 0.0, 0.0, -0.0, 0.0, 0.0, 0.0, 0.0, 0.0, -0.0, 0.0, -0.0, -0.0, 0.0, -0.0, -0.0, 0.0, -0.0, -0.0, -0.0, -0.0, 0.0, -0.0, -0.0, -0.0, 0.0, -0.0, -0.0, -0.0, 0.0, -0.0, -0.0, -0.0, 0.0, -0.0, 0.0, -0.0, -0.0, 0.0, 0.0, 0.0, 0.0, 0.0, -0.01, 0.0, -0.0, 0.0, 0.0, 0.0, -0.0, 0.0, -0.0, -0.0, 0.0, 0.0, -0.0, -0.0, 0.0, -0.0, 0.0, -0.0, 0.0, 0.0, -0.0, -0.0, 0.0, 0.0, 0.0, 0.0, 0.0, 0.0, 0.0, 0.05, 0.04, 0.01, 0.05, 2.11, 2.16, 0.03, 0.01, -0.0, -0.02, 0.0, 0.0, 0.0, 0.0, -2.31, -2.26, -0.0, -0.0, -0.01, 0.01, -0.02, -0.0, 0.0, 0.02, 2.33, 2.32, 0.0, 0.0, -0.0, -0.01, 0.01, 0.0, -0.0, -0.0, -2.34, -2.32, -0.0, -0.0, 0.0, 0.01, -0.01, -0.01, 0.0, 0.0, 2.33, 2.32, 0.0, 0.0, -0.0, -0.01, 0.01, 0.0, -0.0, -0.0, -2.34, -2.32, 0.0, -0.0, 0.0, 0.0, -0.01, -0.0, 0.0, 0.0, 2.32, 2.34, 0.0, 0.0, -0.0, -0.01, -0.0, 0.0, -0.0, 0.01, -2.27, -2.29, 0.0, 0.0, 0.01, 0.01, 0.0, 0.0, 0.01, 0.01, 2.24, 2.2, 0.05, 0.0, 0.02, 0.04], "structure": {"cell_A": [[0.0, 5.064, 0.0], [-9.729, 0.0, 0.0], [0.0, 0.0, 51.2]], "symbols": "N Mg C N N Mg C N N Mg C N N Mg C N N Mg C N N Mg C N N Mg C N N Mg C N N Mg C N N Mg C N N Mg C N N Mg C N N Mg C N N Mg C N N Mg C N N Mg C N N Mg C N N Mg C N N Mg C N N Mg C N N Mg C N O O Y O Cr Cr O Y O O O O Y O Cr Cr O Y O O O O Y O Cr Cr O Y O O O O Y O Cr Cr O Y O O O O Y O Cr Cr O Y O O O O Y O Cr Cr O Y O O O O Y O Cr Cr O Y O O O O Y O Cr Cr O Y O O O O Y O Cr Cr O Y O O", "substrate_atoms": 84, "positions_from_the_learned_potential_A": [[-4.87, 2.48, 6.59], [-3.24, 3.78, 7.03], [-4.86, 1.31, 6.91], [-4.86, 0.13, 7.28], [-3.24, 3.56, 9.16], [-4.87, 4.95, 9.52], [-6.49, 2.41, 9.57], [-6.49, 1.26, 9.98], [-4.86, 4.58, 11.7], [-6.49, 0.91, 12.16], [-4.86, 3.44, 12.16], [-4.86, 2.3, 12.61], [-3.24, 0.56, 14.31], [-4.86, 1.95, 14.77], [-3.24, 4.48, 14.77], [-6.49, 3.34, 15.22], [-4.86, 1.59, 16.92], [-6.49, 2.99, 17.38], [-4.86, 0.46, 17.38], [-4.86, 4.38, 17.83], [-3.2, 2.61, 19.57], [-4.81, 4.01, 19.96], [-6.46, 1.44, 19.92], [-6.44, 0.28, 20.3], [-4.77, 3.61, 22.08], [-6.49, 4.79, 22.38], [-4.9, 2.47, 22.5], [-5.03, 1.34, 22.94], [-1.62, 2.48, 6.59], [-0.0, 3.78, 7.03], [-1.62, 1.31, 6.91], [-1.62, 0.13, 7.28], [-0.0, 3.56, 9.16], [-1.62, 4.95, 9.52], [-3.24, 2.41, 9.57], [-3.24, 1.26, 9.98], [-1.62, 4.58, 11.7], [-3.24, 0.91, 12.16], [-1.62, 3.44, 12.16], [-1.62, 2.3, 12.61], [-0.0, 0.56, 14.31], [-1.62, 1.95, 14.77], [-0.0, 4.48, 14.77], [-3.24, 3.34, 15.22], [-1.62, 1.59, 16.92], [-3.24, 2.99, 17.38], [-1.62, 0.46, 17.38], [-1.62, 4.38, 17.83], [-0.04, 2.66, 19.54], [-1.63, 4.05, 20.07], [-3.19, 1.49, 20.07], [-3.19, 0.38, 20.57], [-1.59, 3.73, 22.61], [-3.31, 5.04, 22.91], [-1.6, 2.61, 23.11], [-1.61, 1.47, 23.6], [-8.11, 2.48, 6.59], [-6.49, 3.78, 7.03], [-8.11, 1.31, 6.91], [-8.11, 0.13, 7.28], [-6.49, 3.56, 9.16], [-8.11, 4.95, 9.52], [-0.0, 2.41, 9.57], [-0.0, 1.26, 9.98], [-8.11, 4.58, 11.7], [0.0, 0.91, 12.16], [-8.11, 3.44, 12.16], [-8.11, 2.3, 12.61], [-6.49, 0.56, 14.31], [-8.11, 1.95, 14.77], [-6.49, 4.48, 14.77], [-9.73, 3.34, 15.22], [-8.11, 1.59, 16.92], [0.0, 2.99, 17.38], [-8.11, 0.46, 17.38], [-8.11, 4.38, 17.83], [-6.49, 2.6, 19.53], [-8.16, 4.06, 19.92], [-0.08, 1.54, 20.02], [-0.11, 0.42, 20.52], [-8.27, 3.72, 21.99], [-9.64, 0.13, 22.79], [-8.05, 2.55, 22.3], [-7.83, 1.41, 22.61], [-5.64, 4.4, 44.61], [-3.91, 2.12, 44.22], [-5.99, 1.37, 44.19], [-8.09, 2.44, 44.09], [-9.08, 1.26, 43.16], [-4.46, 3.73, 43.4], [-0.64, 5.06, 42.98], [-2.57, 1.3, 42.66], [-7.4, 0.65, 42.4], [-5.72, 2.82, 42.21], [-4.58, 0.3, 42.22], [-2.77, 3.46, 42.19], [-7.79, 3.61, 42.08], [-0.13, 2.41, 41.83], [-1.11, 4.0, 41.25], [-5.98, 1.27, 41.13], [-2.12, 0.45, 40.56], [-4.1, 4.01, 40.37], [-9.13, 4.46, 40.31], [-7.4, 2.31, 40.07], [-6.24, 4.84, 39.98], [-4.5, 1.88, 39.9], [-9.53, 1.52, 39.73], [-1.8, 2.97, 39.58], [-2.8, 1.37, 38.95], [-7.66, 3.91, 38.94], [-3.8, 4.88, 38.31], [-5.85, 1.25, 38.16], [-1.09, 0.85, 37.99], [-9.06, 2.94, 37.84], [-7.98, 0.41, 37.83], [-6.19, 3.39, 37.68], [-1.47, 3.78, 37.5], [-3.47, 2.35, 37.35], [-4.5, 3.91, 36.71], [-9.36, 1.37, 36.71], [-5.53, 0.4, 36.08], [-7.53, 4.03, 35.92], [-2.81, 4.43, 35.75], [-1.02, 2.34, 35.6], [-9.67, 4.88, 35.58], [-7.91, 1.9, 35.44], [-3.15, 1.51, 35.26], [-5.2, 2.93, 35.12], [-6.21, 1.37, 34.48], [-1.34, 3.91, 34.48], [-7.21, 4.88, 33.84], [-9.26, 1.25, 33.7], [-4.5, 0.85, 33.52], [-2.74, 2.94, 33.38], [-1.66, 0.41, 33.36], [-9.6, 3.39, 33.21], [-4.88, 3.78, 33.04], [-6.88, 2.35, 32.88], [-7.91, 3.91, 32.25], [-3.04, 1.37, 32.25], [-8.94, 0.4, 31.62], [-1.21, 4.03, 31.46], [-6.22, 4.43, 31.28], [-4.43, 2.34, 31.14], [-3.35, 4.88, 31.12], [-1.59, 1.9, 30.98], [-6.56, 1.51, 30.8], [-8.61, 2.93, 30.66], [-9.6, 1.36, 30.02], [-4.73, 3.9, 29.97], [-0.88, 4.84, 29.41], [-2.87, 1.24, 29.23], [-7.89, 0.87, 29.04], [-6.16, 2.96, 28.91], [-4.99, 0.43, 28.85], [-3.3, 3.37, 28.68], [-8.3, 3.78, 28.6], [-0.54, 2.3, 28.42], [-1.56, 3.85, 27.77], [-6.37, 1.41, 27.82], [-2.48, 0.41, 27.16], [-4.52, 4.12, 26.8], [-9.64, 4.4, 26.87], [-7.89, 2.42, 26.58], [-6.68, 4.99, 26.72], [-4.98, 2.01, 26.39], [-0.3, 1.45, 26.27], [-2.18, 2.85, 26.14], [-3.24, 1.44, 25.68], [-8.0, 4.12, 25.64], [-3.9, 5.02, 24.88], [-6.63, 1.54, 24.76], [-8.79, 0.45, 24.72], [-6.7, 3.73, 24.34]], "relaxed_positions_A": [[-4.87, 2.48, 6.59], [-3.24, 3.78, 7.03], [-4.86, 1.31, 6.91], [-4.86, 0.13, 7.28], [-3.24, 3.56, 9.16], [-4.87, 4.95, 9.52], [-6.49, 2.41, 9.57], [-6.49, 1.26, 9.98], [-4.86, 4.58, 11.7], [-6.49, 0.91, 12.16], [-4.86, 3.44, 12.16], [-4.86, 2.3, 12.61], [-3.24, 0.56, 14.31], [-4.86, 1.95, 14.77], [-3.24, 4.48, 14.77], [-6.49, 3.34, 15.22], [-4.86, 1.59, 16.92], [-6.49, 2.99, 17.38], [-4.86, 0.46, 17.38], [-4.86, 4.38, 17.83], [-3.2, 2.61, 19.58], [-4.82, 4.01, 19.96], [-6.46, 1.44, 19.92], [-6.44, 0.28, 20.31], [-4.77, 3.63, 22.06], [-6.5, 4.8, 22.43], [-4.89, 2.49, 22.51], [-5.01, 1.38, 22.99], [-1.62, 2.48, 6.59], [-0.0, 3.78, 7.03], [-1.62, 1.31, 6.91], [-1.62, 0.13, 7.28], [-0.0, 3.56, 9.16], [-1.62, 4.95, 9.52], [-3.24, 2.41, 9.57], [-3.24, 1.26, 9.98], [-1.62, 4.58, 11.7], [-3.24, 0.91, 12.16], [-1.62, 3.44, 12.16], [-1.62, 2.3, 12.61], [0.0, 0.56, 14.31], [-1.62, 1.95, 14.77], [0.0, 4.48, 14.77], [-3.24, 3.34, 15.22], [-1.62, 1.59, 16.92], [-3.24, 2.99, 17.38], [-1.62, 0.46, 17.38], [-1.62, 4.38, 17.83], [-0.04, 2.67, 19.54], [-1.63, 4.06, 20.02], [-3.19, 1.49, 20.08], [-3.19, 0.38, 20.58], [-1.57, 3.72, 22.73], [-3.35, 5.02, 22.95], [-1.69, 2.63, 23.27], [-1.82, 1.51, 23.8], [-8.11, 2.48, 6.59], [-6.49, 3.78, 7.03], [-8.11, 1.31, 6.91], [-8.11, 0.13, 7.28], [-6.49, 3.56, 9.16], [-8.11, 4.95, 9.52], [-0.0, 2.41, 9.57], [-0.0, 1.26, 9.98], [-8.11, 4.58, 11.7], [0.0, 0.91, 12.16], [-8.11, 3.44, 12.16], [-8.11, 2.3, 12.61], [-6.49, 0.56, 14.31], [-8.11, 1.95, 14.77], [-6.49, 4.48, 14.77], [-9.73, 3.34, 15.22], [-8.11, 1.59, 16.92], [0.0, 2.99, 17.38], [-8.11, 0.46, 17.38], [-8.11, 4.38, 17.83], [-6.49, 2.6, 19.53], [-8.15, 4.06, 19.93], [-0.1, 1.55, 20.04], [-0.14, 0.44, 20.55], [-8.29, 3.74, 21.99], [-9.6, 0.15, 22.82], [-8.06, 2.57, 22.28], [-7.81, 1.43, 22.58], [-5.54, 4.51, 44.56], [-3.81, 2.22, 44.17], [-5.89, 1.47, 44.14], [-8.0, 2.54, 44.04], [-8.99, 1.36, 43.11], [-4.36, 3.83, 43.35], [-0.54, 5.16, 42.93], [-2.47, 1.41, 42.6], [-7.3, 0.75, 42.35], [-5.62, 2.92, 42.16], [-4.48, 0.4, 42.17], [-2.68, 3.56, 42.13], [-7.69, 3.71, 42.03], [-0.03, 2.51, 41.78], [-1.01, 4.1, 41.2], [-5.88, 1.37, 41.08], [-2.02, 0.56, 40.5], [-4.0, 4.11, 40.31], [-9.03, 4.56, 40.25], [-7.3, 2.42, 40.02], [-6.14, 4.94, 39.92], [-4.4, 1.98, 39.85], [-9.43, 1.63, 39.68], [-1.7, 3.07, 39.53], [-2.7, 1.48, 38.89], [-7.56, 4.01, 38.89], [-3.7, 4.98, 38.25], [-5.75, 1.35, 38.11], [-0.99, 0.95, 37.93], [-8.96, 3.04, 37.79], [-7.88, 0.51, 37.77], [-6.09, 3.49, 37.63], [-1.37, 3.89, 37.45], [-3.37, 2.45, 37.29], [-4.4, 4.01, 36.66], [-9.26, 1.48, 36.66], [-5.43, 0.5, 36.03], [-7.44, 4.13, 35.87], [-2.71, 4.53, 35.69], [-0.92, 2.44, 35.55], [-9.57, 4.98, 35.53], [-7.81, 2.0, 35.39], [-3.06, 1.61, 35.21], [-5.1, 3.04, 35.07], [-6.11, 1.48, 34.43], [-1.24, 4.01, 34.43], [-7.11, 4.98, 33.79], [-9.16, 1.35, 33.64], [-4.4, 0.95, 33.47], [-2.64, 3.04, 33.32], [-1.56, 0.51, 33.31], [-9.5, 3.49, 33.16], [-4.78, 3.89, 32.98], [-6.78, 2.45, 32.83], [-7.81, 4.01, 32.2], [-2.95, 1.48, 32.2], [-8.84, 0.5, 31.56], [-1.12, 4.13, 31.41], [-6.12, 4.53, 31.23], [-4.33, 2.44, 31.08], [-3.25, 4.98, 31.07], [-1.5, 2.0, 30.92], [-6.46, 1.61, 30.75], [-8.51, 3.04, 30.6], [-9.52, 1.47, 29.98], [-4.65, 4.02, 29.94], [-0.82, 4.97, 29.34], [-2.82, 1.36, 29.18], [-7.81, 0.98, 29.01], [-6.04, 3.07, 28.88], [-4.96, 0.56, 28.8], [-3.23, 3.5, 28.67], [-8.19, 3.89, 28.57], [-0.47, 2.42, 28.41], [-1.51, 3.96, 27.74], [-6.34, 1.5, 27.75], [-2.44, 0.54, 27.05], [-4.47, 4.16, 26.81], [-9.57, 4.48, 26.86], [-7.77, 2.47, 26.62], [-6.69, 4.99, 26.69], [-4.92, 2.0, 26.34], [-0.3, 1.55, 26.34], [-2.13, 2.97, 26.22], [-3.18, 1.47, 25.53], [-8.04, 4.22, 25.63], [-3.92, 4.93, 24.87], [-6.63, 1.63, 24.78], [-8.79, 0.61, 24.72], [-6.76, 3.82, 24.3]], "largest_force_eV_per_A": 0.093}, "notes_on_the_results": {"warnings": ["Alone, the slab of YCrO₃ has states deep in its gap, as a face that isn't fully reconstructed does. Its bare levels, the dipole and the work may therefore be far from a real surface's, and so may the line-up where the crystals hardly bond."]}, "run_times": ["structure search with the learned potential PET-MAD and D3 (174 atoms): 654 s on 16 vCPUs (AMD EPYC).", "r²SCAN+rVV10 potentials and edges of a bulk crystal in our DFT code, 2 runs (4 to 20 atoms): 4 to 12 s each on 16 vCPUs (AMD EPYC).", "HSE06 band edges of a bulk crystal in our DFT code, 2 runs (4 to 20 atoms): 6 to 19 s each on 16 vCPUs (AMD EPYC).", "r²SCAN+rVV10 relaxation of a slab in our DFT code, 5 runs (84 to 174 atoms): 40 to 3,555 s each on 16 vCPUs (AMD EPYC, Intel Xeon).", "r²SCAN+rVV10 single point of a slab in our DFT code, 5 runs (84 to 174 atoms): 21 to 311 s each on 16 vCPUs (AMD EPYC, Intel Xeon)."]}